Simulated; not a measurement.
{"formula": "Pt3Ga2As", "space_group": "Cmcm", "property": "plasma frequency and Fermi velocity", "method": {"name": "r²SCAN", "program": "The DFT code and BoltzTraP2 26.3.1", "known_error": "In our tests on 28 metals, its plasma frequencies missed the measured ones by 13% in the median and were mostly too high, most of all in the magnets Fe and FeSn, at 1.7 and 2.6 times the measured."}, "notes": ["BoltzTraP2 interpolated the bands from 3141 irreducible k-points. The sums over the Fermi surface are at 300 K, without spin–orbit coupling. The plasma frequency is Drude's, unscreened. All electrons are taken to have one mean free path λ, which isn't calculated. Correlations that make electrons heavier are left out."], "values": {"plasma_frequency_eV": 5.12, "rms_fermi_velocity_1e5_m_per_s": 6.6, "resistivity_times_mean_free_path_1e-16_ohm_m2": 13.9, "lowest_plasma_frequency_eV": 5.03, "highest_plasma_frequency_eV": 5.27, "resistivity_times_mean_free_path_along_best_axis_1e-16_ohm_m2": 13.2, "resistivity_times_mean_free_path_along_worst_axis_1e-16_ohm_m2": 14.4}, "structure": {"cell": {"a": 11.564, "b": 6.559, "c": 5.419}, "sites": [["Pt", "4a", 0, 0, 0], ["Pt", "8e", 0.3357, 0, 0], ["Ga", "8g", 0.1719, 0.1608, 0.25], ["As", "4c", 0, 0.6755, 0.25]], "relaxed_in": "r²SCAN", "starting_structure": "a guess, made by putting other elements into a known structure and scaling its cell"}, "ground_state": {"method": "r²SCAN", "program": "dft", "energy_above_hull_meV_per_atom": 71, "magnetic_order": "none"}, "notes_on_the_results": {"notes": ["The plasma frequency is 5.27 eV along a, 5.05 along c and 5.03 along b, with a root mean square of 5.12. On their own k-mesh, these sums have 0.39 states per eV and atom at the Fermi level.", "The resistivity times λ is 13.2 × 10⁻¹⁶ Ω m² along a, 14.1 along b and 14.4 along c, with a harmonic mean of 13.9."]}, "run_times": {"this_property": ["r²SCAN single point with band energies, 11 runs (12 atoms, 216 k-points): from 12 s (bands at 72 k-points) to 70 s (bands at 1,047 k-points) on 16 vCPUs, summing to 5.8 min.", "BoltzTraP2, band interpolation and Boltzmann transport, 5 runs (12 atoms, 6 bands): from 7 s (72 irreducible k-points) to 63 s (3,141 irreducible k-points) on 4 vCPUs (Intel Xeon), summing to 96 s.", "Together these used 99 vCPU-minutes."]}}